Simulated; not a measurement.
{"series": "Local modes of Si_Al–v_Al(-2) across hosts", "what_changes": "the host", "about": "These values are gathered from the members' own records, and the series may have further members that aren't given here. A pair of members is compared in the methods that have both. The methods disagree on it if two put it in opposite orders, each by more than any stated margin, and it's otherwise too close to tell if one is within that margin. Signs are counted likewise. A percentage is null where the mean size is within the margin. Agreement between methods doesn't show that they're right.", "quantities": [{"quantity": "the harmonic wavenumber of the highest local vibrational mode of the defect's light atoms and their neighbours, in cm⁻¹", "methods_and_checks": ["Plane-wave PAW DFT in VASP, by finite displacements, in cells of 64 to 224 sites. Each method relaxes the defect itself, on one fixed lattice. A mode counts as local only outside the host's phonon bands, so a defect with none may still vibrate faster than one whose mode lies in a gap between them. Another method's value is for the mode that is highest in r²SCAN, though it may not be that method's own highest. It's r²SCAN's value times their ratio, which may be from a smaller cell or fewer k-points. A small v is a vacancy. For modes of heavier atoms, r²SCAN passed a check against 45 measured lines in semiconductors, with none in an oxide. It found no mode for one. Its harmonic values of the rest were 2.0% off on average and 9% at worst, and its changes between defects in one host were 8% off, with the right sign in 269 of the 270 that were over 3%. HSE06 was about 2% off, and PBEsol and RPBE 3 to 4% too low."], "members": [{"member": "rhombohedral LaAlO₃", "note": "In r²SCAN it lies 4% above the host's phonon bands, but so near them that the longest longitudinal optical waves, which the cell lacks, may reach it. The light atom with the largest share is Si (14%), which is nearest to O at 1.72 Å and O at 1.78 Å.", "r²SCAN": 797.0, "HSE06": 799.0, "PBEsol": 773.0, "RPBE": 781.0}, {"member": "wurtzite AlN", "note": "In r²SCAN it lies 10% above the host's phonon bands. The light atom with the largest share is Si (22%), which is nearest to N at 1.68 Å and N at 1.79 Å.", "r²SCAN": 987.0, "HSE06": 995.0, "PBEsol": 973.0, "RPBE": 973.0}, {"member": "zinc-blende AlAs", "note": "In r²SCAN no such mode was found."}, {"member": "α-Al₂O₃", "note": "In r²SCAN no such mode was found."}, {"member": "θ-Al₂O₃", "note": "In r²SCAN no such mode was found."}], "agreement": {"margin": 10.0, "all methods": {"on_each_member's_sign": {"agree": 2, "disagree": 0}, "on_each_pair's_order": {"agree": 1, "disagree": 0}}, "HSE06 against r²SCAN": {"on_each_member's_sign": {"agree": 2, "disagree": 0}, "on_each_pair's_order": {"agree": 1, "disagree": 0}, "mean_difference": 5.0, "mean_absolute_difference_as_percent_of_the_mean_size": 0.6, "mean_absolute_difference_in_changes_between_members_as_percent_of_their_mean_size": 3.2}, "PBEsol against r²SCAN": {"on_each_member's_sign": {"agree": 2, "disagree": 0}, "on_each_pair's_order": {"agree": 1, "disagree": 0}, "mean_difference": -19.0, "mean_absolute_difference_as_percent_of_the_mean_size": 2.1, "mean_absolute_difference_in_changes_between_members_as_percent_of_their_mean_size": 5.3}, "RPBE against r²SCAN": {"on_each_member's_sign": {"agree": 2, "disagree": 0}, "on_each_pair's_order": {"agree": 1, "disagree": 0}, "mean_difference": -15.0, "mean_absolute_difference_as_percent_of_the_mean_size": 1.7, "mean_absolute_difference_in_changes_between_members_as_percent_of_their_mean_size": 1.1}}}]}